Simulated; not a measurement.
{"series": "Adsorption of the methylchlorosilanes on fluorinated β-Ga₂O₃(010), with 2.9 terminal F and 8.7 bridging F per nm²", "what_changes": "the number of Cl", "about": "These values are gathered from the members' own records, and the series may have further members that aren't given here. A pair of members is compared in the methods that have both. The methods disagree on it if two put it in opposite orders, each by more than any stated margin, and it's otherwise too close to tell if one is within that margin. Signs are counted likewise. A percentage is null where the mean size is within the margin. Agreement between methods doesn't show that they're right.", "quantities": [{"quantity": "adsorption energy, in eV", "methods_and_checks": ["Plane-wave PAW DFT, with one adsorbate in a periodic slab's cell. A learned potential proposed the poses, r²SCAN+rVV10 relaxed the best, and the other functionals took its lowest structure, which they relaxed again on metals and left as it was elsewhere, so another form may be lower in them. Each value is for the lowest structure found in which the adsorbate stays whole, counted from the clean slab and the free adsorbate, and is negative for binding. A member that reacted in every start, or in effect in its lowest structure, is missing. Reactions weren't searched for and no barrier was calculated, so a member with no remark on a lower product may be only metastable too. Members can also differ in their cell, as each one's coverage shows, and unlike surfaces in their slab's thickness and in how fully they're ended."], "members": [{"member": "SiMe4", "note": "0.7 per nm²; C bonded to the surface's Ga at 2.14 Å, with 1 Ga–F bond of the slab opened; counted from a metastable form of the clean slab; its class is unchecked against measurements", "r²SCAN+rVV10": -0.84, "rev-vdW-DF2": -0.6, "RPBE-D3": -0.48, "HSE06-D3": -0.85, "ωB97M-V": -0.71}, {"member": "SiMe3Cl", "note": "0.7 per nm²; Cl bonded to the surface's Ga at 2.44 Å; counted from a metastable form of the clean slab; the search also met a lower product of a reaction, at -1.94 eV in r²SCAN+rVV10; its class is unchecked against measurements", "r²SCAN+rVV10": -1.06, "rev-vdW-DF2": -0.84, "RPBE-D3": -0.68, "HSE06-D3": -1.0, "ωB97M-V": -1.03}, {"member": "SiCl4", "note": "0.7 per nm²; Si bonded to the surface's F at 1.81 Å; counted from a metastable form of the clean slab; the search also met a lower product of a reaction, at -1.71 eV in r²SCAN+rVV10; its class is unchecked against measurements", "r²SCAN+rVV10": -0.78, "rev-vdW-DF2": -0.53, "RPBE-D3": -0.16, "HSE06-D3": -0.72, "ωB97M-V": -0.73}], "agreement": {"margin": 0.05, "all methods": {"on_each_member's_sign": {"agree": 3, "disagree": 0}, "on_each_pair's_order": {"agree": 2, "disagree": 0, "too_close_to_tell": 1}}, "rev-vdW-DF2 against r²SCAN+rVV10": {"on_each_member's_sign": {"agree": 3, "disagree": 0}, "on_each_pair's_order": {"agree": 3, "disagree": 0}, "mean_difference": 0.237, "mean_absolute_difference_as_percent_of_the_mean_size": 26.5, "mean_absolute_difference_in_changes_between_members_as_percent_of_their_mean_size": 10.7}, "RPBE-D3 against r²SCAN+rVV10": {"on_each_member's_sign": {"agree": 3, "disagree": 0}, "on_each_pair's_order": {"agree": 3, "disagree": 0}, "mean_difference": 0.453, "mean_absolute_difference_as_percent_of_the_mean_size": 50.7, "mean_absolute_difference_in_changes_between_members_as_percent_of_their_mean_size": 92.9}, "HSE06-D3 against r²SCAN+rVV10": {"on_each_member's_sign": {"agree": 3, "disagree": 0}, "on_each_pair's_order": {"agree": 3, "disagree": 0}, "mean_difference": 0.0367, "mean_absolute_difference_as_percent_of_the_mean_size": 4.9, "mean_absolute_difference_in_changes_between_members_as_percent_of_their_mean_size": 25.0}, "ωB97M-V against r²SCAN+rVV10": {"on_each_member's_sign": {"agree": 3, "disagree": 0}, "on_each_pair's_order": {"agree": 2, "disagree": 0, "too_close_to_tell": 1}, "mean_difference": 0.07, "mean_absolute_difference_as_percent_of_the_mean_size": 7.8, "mean_absolute_difference_in_changes_between_members_as_percent_of_their_mean_size": 35.7}}}]}